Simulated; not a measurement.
{"series": "Adsorption of InMe3 on Si₀.₅Ge₀.₅(100)", "what_changes": "how the surface is ended", "about": "These values are gathered from the members' own records, and the series may have further members that aren't given here. A pair of members is compared in the methods that have both. The methods disagree on it if two put it in opposite orders, each by more than any stated margin, and it's otherwise too close to tell if one is within that margin. Signs are counted likewise. A percentage is null where the mean size is within the margin. Agreement between methods doesn't show that they're right.", "quantities": [{"quantity": "adsorption energy, in eV", "methods_and_checks": ["Plane-wave PAW DFT, with one adsorbate in a periodic slab's cell. A learned potential proposed the poses, r²SCAN+rVV10 relaxed the best, and the other functionals took its lowest structure, which they relaxed again on metals and left as it was elsewhere, so another form may be lower in them. Each value is for the lowest structure found in which the adsorbate stays whole, counted from the clean slab and the free adsorbate, and is negative for binding. A member that reacted in every start, or in effect in its lowest structure, is missing. Reactions weren't searched for and no barrier was calculated, so a member with no remark on a lower product may be only metastable too. Members can also differ in their cell, as each one's coverage shows, and unlike surfaces in their slab's thickness and in how fully they're ended."], "members": [{"member": "Si₀.₅Ge₀.₅(100)-(2×1), with one H on each dimer atom", "note": "0.8 per nm²; In partly bonded to the surface's H at 2.22 Å; the search also met a lower product of a reaction, at -0.97 eV in r²SCAN+rVV10; its class is unchecked against measurements", "r²SCAN+rVV10": -0.54, "rev-vdW-DF2": -0.48, "RPBE-D3": -0.44, "HSE06-D3": -0.67, "ωB97M-V": -0.58}, {"member": "Si₀.₅Ge₀.₅(100), with OH on each dimer's Si and H on its Ge, on alternate sides of the row", "note": "0.8 per nm²; In bonded to the surface's O at 2.37 Å; the search also met a lower product of a reaction, at -1.43 eV in r²SCAN+rVV10; its class is unchecked against measurements", "r²SCAN+rVV10": -1.08, "rev-vdW-DF2": -0.9, "RPBE-D3": -0.84, "HSE06-D3": -1.1, "ωB97M-V": -1.08}], "agreement": {"margin": 0.05, "all methods": {"on_each_member's_sign": {"agree": 2, "disagree": 0}, "on_each_pair's_order": {"agree": 1, "disagree": 0}}, "rev-vdW-DF2 against r²SCAN+rVV10": {"on_each_member's_sign": {"agree": 2, "disagree": 0}, "on_each_pair's_order": {"agree": 1, "disagree": 0}, "mean_difference": 0.12, "mean_absolute_difference_as_percent_of_the_mean_size": 14.8, "mean_absolute_difference_in_changes_between_members_as_percent_of_their_mean_size": 22.2}, "RPBE-D3 against r²SCAN+rVV10": {"on_each_member's_sign": {"agree": 2, "disagree": 0}, "on_each_pair's_order": {"agree": 1, "disagree": 0}, "mean_difference": 0.17, "mean_absolute_difference_as_percent_of_the_mean_size": 21.0, "mean_absolute_difference_in_changes_between_members_as_percent_of_their_mean_size": 25.9}, "HSE06-D3 against r²SCAN+rVV10": {"on_each_member's_sign": {"agree": 2, "disagree": 0}, "on_each_pair's_order": {"agree": 1, "disagree": 0}, "mean_difference": -0.075, "mean_absolute_difference_as_percent_of_the_mean_size": 9.3, "mean_absolute_difference_in_changes_between_members_as_percent_of_their_mean_size": 20.4}, "ωB97M-V against r²SCAN+rVV10": {"on_each_member's_sign": {"agree": 2, "disagree": 0}, "on_each_pair's_order": {"agree": 1, "disagree": 0}, "mean_difference": -0.02, "mean_absolute_difference_as_percent_of_the_mean_size": 2.5, "mean_absolute_difference_in_changes_between_members_as_percent_of_their_mean_size": 7.4}}}]}